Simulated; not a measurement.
{"material": "Im-3m K(110) on Pbam Bi₂Al₄O₉(001)", "family": "metals on semiconductors and insulators", "design": {"substrate": "Bi2Al4O9", "film": "K", "fit": 1}, "method": "One abrupt interface between two stoichiometric slabs in vacuum, at 0 K, with the film strained to the substrate. Indices are on the axes of each space group's standard setting. Each crystal was relaxed beforehand in r²SCAN+rVV10 in VASP. The learned potential PET-MAD ranked its faces and endings, and with D3 chose the arrangement, and but for magnetic metals and some other magnets set the film's thinning and inner displacements and each slab's far face, which DFT holds as they are. r²SCAN+rVV10 in our DFT code (PAW, 480 eV, dipole correction) relaxed up to 6 Å on each side of the interface, and the same atoms of each slab alone, for up to three pairs of endings. The values are those of the pair with the highest work of separation less the cost of its two cuts, which is the potential's less what the bare slabs gain in DFT. Band edges are those of the unstrained bulk crystals in HSE06, plus any spin–orbit shift from r²SCAN in VASP, lined up by the atoms' potentials in each slab's middle, and followed to the interface along any field there.", "check_against_measurements": {"summary": "The barriers were compared with published measurements on 249 pairs, whatever face was measured and with a pair's two barriers related by its measured gap, and were 0.45 eV off for electrons and 0.53 for holes (root mean square), with the largest misses on wide gaps. Their differences between two substrates under one metal beat predicting none, though for electrons only narrowly without the gaps of over 5 eV, but those between two metals on one substrate didn't: they were 0.44 eV off against 0.38, though 70% of those measured at 0.2 eV or more had the right sign. The works were compared with those of 62 pairs, mostly from liquid drops on ceramics or glass and then raised by 28% (the median by which the solid metals' calculated surface energies exceed their liquids' measured surface tensions), and were 0.76 J/m² too high on average, most of all on nitrides, SiC and diamond, and their differences were worse than predicting none (1.04 against 0.54 J/m²). The dipole is unchecked. Where two metals' barriers were calculated to differ by 0.65 eV or more, the measured difference was typically a third of that, so a ranking of metals is the calculation's, and may not hold in real contacts. The 25 electron barriers that were calculated at 0.6 eV or less, with 1.5 eV or more for holes, were 0.5 eV too low on average. About a fifth of the library was added after this comparison: most of its magnets, ordered alloys and semimetals, every crystal of over 24 atoms, and those with Pr, Nd or a noble gas. Eleven electron barriers with those metals, seven of them Cr's, were then 0.77 eV off, or 0.43 without Cr on BN, which was 2.2 eV too low. Three more were stopped unfinished.", "properties": {"electron barrier": {"bar": "missed, with an error in a change of substrate of 0.63 eV, against a bar of 0.40 and 1.31 for predicting no change", "least_change_taken_as_resolved": "0.65 eV"}, "hole barrier": {"bar": "missed, with an error in a change of substrate of 0.80 eV, against a bar of 0.40 and 1.71 for predicting no change", "least_change_taken_as_resolved": "0.8 eV"}}, "failed": {"a barrier's change between two metals on one substrate": "an error of 0.44 eV, against a bar of 0.40 and 0.38 for predicting no change", "work of separation": "an error in a change of 1.04 J/m², against a bar of 0.45 and 0.54 for predicting no change"}}, "known_limit": "Against measurements of liquid metals on crystals with a gap, this method's works of separation did worse than predicting no change. They are those of ideal, clean faces, and can be many times the measured ones, above all on diamond, SiC and nitrides.", "warnings": ["Only those faces of Bi₂Al₄O₉ that have small cells were tried, so it may have one of lower energy.", "Nothing tests how far the two crystals would react in time, or whether this interface could be grown. Other faces, endings or oxygen contents can give very different values."], "caution": "Some of these results are doubtful; see the notes after them.", "substrate": {"formula": "Bi2Al4O9", "space_group": "Pbam", "lattice_lengths_A": [7.695, 8.102, 5.677], "face": "(001)", "cells_in_the_ending": 1, "outer_planes_before_relaxing": "Bi₂O₂, Al₂O₄ at 1.4 Å, Al₄O₆ at 2.8 Å (the cut goes through a plane of Bi₄O₄, and leaves it partly filled, with Bi₂O₂)", "on_the_relaxed_bare_face": "each element's outermost atom lies at a depth of 0.0 Å for O, 0.1 Å for Bi and 1.6 Å for Al", "hse06_gap_eV": 3.86, "r2scan_rvv10_gap_without_spin_orbit_coupling_eV": 3.17, "spin_orbit_coupling_included": true, "bare_ionisation_energy_eV": 5.94, "bare_electron_affinity_eV": 2.08}, "film": {"formula": "K", "space_group": "Im-3m", "lattice_lengths_A": [5.304, 5.304, 5.304], "face": "(110)", "cells_in_the_ending": 1, "outer_planes_before_relaxing": "K, K at 3.8 Å", "note": "The lattice lengths are the unstrained crystal's, and the bare levels the strained film's.", "bare_work_function_eV": 2.37}, "fit": "6 cells of K(110) on 2 of Bi₂Al₄O₉(001), with [1-10] along [100], in 124.7 Å² and 264 atoms; the film is strained by +2.6% and +1.8% in the plane and −1.4% along its normal", "values": {"electron_barrier_eV": 1.41, "hole_barrier_eV": 2.45, "work_of_separation_J_per_m2": 1.13, "shortest_distance_across_A": 2.51, "interface_dipole_eV": -1.12}, "standard_errors": {}, "definitions": {"electron_barrier_eV": "The substrate's conduction edge less the Fermi level.", "hole_barrier_eV": "The Fermi level less the substrate's valence edge.", "work_of_separation_J_per_m2": "The energy to part the interface into two relaxed slabs, with the film still strained.", "shortest_distance_across_A": "The shortest distance between an atom of the substrate and one of the film.", "interface_dipole_eV": "How far joining raises the film's levels against the substrate's, from where a common vacuum level puts them."}, "search": ["the learned potential PET-MAD, with D3's dispersion, relaxed 32 placings, and has a work of separation of 1.09 J/m² for this one", "Bi₂Al₄O₉ ends, before relaxing and in one cell of its face, in Bi₂O₂, Al₂O₄ at 1.4 Å, Al₄O₆ at 2.8 Å (the cut goes through a plane of Bi₄O₄, and leaves it partly filled, with Bi₂O₂)"], "other_endings": [], "bonding": "shortest distance across 2.51 Å (K–O, the film's atom first); contacts within 1.17 times their covalent radii and 0.7 Å of both atoms' shortest: K–O 16.8 per nm² at 2.51–3.13 Å, K–Al 8.0 per nm² at 3.00–3.19 Å, K–Bi 4.8 per nm² at 3.92–4.09 Å", "structure": {"cell_A": [[7.695, 0.0, 0.0], [0.0, 16.203, 0.0], [0.0, 0.0, 48.0]], "symbols": "Bi Bi O O O O O O Al Al Al Al Al Al O O O O O O Al Al O O O O Bi Bi Bi Bi O O O O O O O O Al Al Al Al Al Al O O O O O O Al Al O O O O Bi Bi Bi Bi O O O O O O O O Al Al Al Al Al Al O O O O O O Al Al O O O O Bi Bi Bi Bi O O O O O O O O Al Al Al Al Al Al O O O O O O Al Al O O O O Bi Bi O O Bi Bi O O O O O O Al Al Al Al Al Al O O O O O O Al Al O O O O Bi Bi Bi Bi O O O O O O O O Al Al Al Al Al Al O O O O O O Al Al O O O O Bi Bi Bi Bi O O O O O O O O Al Al Al Al Al Al O O O O O O Al Al O O O O Bi Bi Bi Bi O O O O O O O O Al Al Al Al Al Al O O O O O O Al Al O O O O Bi Bi O O K K K K K K K K K K K K K K K K K K K K K K K K", "substrate_atoms": 240, "positions_from_the_learned_potential_A": [[6.68, 5.65, 6.93], [4.87, 1.59, 6.93], [6.65, 7.71, 6.81], [4.89, 3.66, 6.81], [6.57, 1.71, 8.23], [0.59, 6.31, 8.2], [4.98, 5.76, 8.23], [3.26, 2.25, 8.2], [7.45, 0.03, 8.37], [4.09, 4.07, 8.37], [6.63, 2.75, 9.7], [1.17, 5.35, 9.59], [2.68, 1.3, 9.59], [4.91, 6.8, 9.7], [0.11, 4.0, 9.84], [3.73, 16.15, 9.84], [6.52, 7.49, 9.77], [1.0, 0.72, 9.5], [2.84, 4.77, 9.5], [5.02, 3.43, 9.77], [0.0, 0.01, 11.03], [3.84, 4.06, 11.03], [1.03, 6.47, 11.0], [6.77, 1.68, 11.11], [2.82, 2.42, 11.0], [4.78, 5.73, 11.11], [6.41, 5.39, 12.48], [1.28, 2.71, 12.48], [2.56, 6.76, 12.48], [5.13, 1.34, 12.48], [6.59, 7.55, 12.48], [1.1, 0.55, 12.48], [2.75, 4.61, 12.48], [4.95, 3.5, 12.48], [6.72, 1.67, 13.9], [0.97, 6.43, 13.9], [4.82, 5.72, 13.9], [2.87, 2.38, 13.9], [0.0, 0.0, 13.96], [3.85, 4.05, 13.96], [6.55, 2.74, 15.32], [1.14, 5.36, 15.32], [2.7, 1.31, 15.32], [4.99, 6.79, 15.32], [0.0, 4.05, 15.32], [3.85, 0.0, 15.32], [6.64, 7.4, 15.32], [1.06, 0.71, 15.32], [2.79, 4.76, 15.32], [4.91, 3.34, 15.32], [0.0, 0.0, 16.68], [3.85, 4.05, 16.68], [0.97, 6.43, 16.74], [6.72, 1.67, 16.74], [2.87, 2.38, 16.74], [4.82, 5.72, 16.74], [6.41, 5.39, 18.16], [1.28, 2.71, 18.16], [2.56, 6.76, 18.16], [5.13, 1.34, 18.16], [6.59, 7.55, 18.16], [1.1, 0.55, 18.16], [2.75, 4.61, 18.16], [4.95, 3.5, 18.16], [6.72, 1.67, 19.58], [0.97, 6.43, 19.58], [4.82, 5.72, 19.58], [2.87, 2.38, 19.58], [0.0, 0.0, 19.64], [3.85, 4.05, 19.64], [6.55, 2.74, 21.0], [1.14, 5.36, 21.0], [2.7, 1.31, 21.0], [4.99, 6.79, 21.0], [0.0, 4.05, 21.0], [3.85, 0.0, 21.0], [6.64, 7.4, 21.0], [1.06, 0.71, 21.0], [2.79, 4.76, 21.0], [4.91, 3.34, 21.0], [0.0, 0.0, 22.36], [3.85, 4.05, 22.36], [0.97, 6.43, 22.42], [6.72, 1.67, 22.42], [2.87, 2.38, 22.42], [4.82, 5.72, 22.42], [6.44, 5.35, 23.77], [1.28, 2.73, 23.79], [2.56, 6.76, 23.81], [5.12, 1.32, 23.82], [6.59, 7.53, 23.86], [1.09, 0.58, 23.83], [2.76, 4.62, 23.83], [4.96, 3.48, 23.86], [6.7, 1.67, 25.31], [0.93, 6.4, 25.24], [4.9, 5.66, 25.27], [2.87, 2.44, 25.25], [0.0, 0.0, 25.28], [3.86, 4.05, 25.29], [6.55, 2.74, 26.73], [1.11, 5.37, 26.67], [2.78, 1.29, 26.58], [5.05, 6.81, 26.6], [7.66, 4.08, 26.73], [4.03, 0.12, 26.36], [6.69, 7.44, 26.78], [1.18, 0.61, 26.57], [2.74, 4.75, 26.62], [4.89, 3.38, 26.89], [0.23, 16.18, 27.94], [3.86, 4.45, 27.96], [1.01, 6.36, 28.17], [7.02, 1.75, 28.15], [2.81, 2.06, 28.17], [4.73, 5.98, 28.1], [1.14, 2.47, 29.33], [2.18, 6.31, 30.12], [0.76, 0.35, 29.66], [3.13, 4.33, 29.56], [6.68, 13.75, 6.93], [4.87, 9.7, 6.93], [6.65, 15.81, 6.81], [4.89, 11.76, 6.81], [6.57, 9.82, 8.23], [0.59, 14.41, 8.2], [4.98, 13.86, 8.23], [3.26, 10.35, 8.2], [7.45, 8.13, 8.37], [4.09, 12.18, 8.37], [6.63, 10.85, 9.7], [1.17, 13.45, 9.59], [2.68, 9.4, 9.59], [4.91, 14.9, 9.7], [0.11, 12.1, 9.84], [3.73, 8.05, 9.84], [6.52, 15.59, 9.77], [1.0, 8.82, 9.5], [2.84, 12.87, 9.5], [5.02, 11.53, 9.77], [0.0, 8.11, 11.03], [3.84, 12.16, 11.03], [1.03, 14.57, 11.0], [6.77, 9.78, 11.11], [2.82, 10.52, 11.0], [4.78, 13.83, 11.11], [6.41, 13.49, 12.48], [1.28, 10.82, 12.48], [2.56, 14.87, 12.48], [5.13, 9.44, 12.48], [6.59, 15.65, 12.48], [1.1, 8.66, 12.48], [2.75, 12.71, 12.48], [4.95, 11.6, 12.48], [6.72, 9.77, 13.9], [0.97, 14.53, 13.9], [4.82, 13.82, 13.9], [2.87, 10.48, 13.9], [0.0, 8.1, 13.96], [3.85, 12.15, 13.96], [6.55, 10.84, 15.32], [1.14, 13.47, 15.32], [2.7, 9.41, 15.32], [4.99, 14.89, 15.32], [0.0, 12.15, 15.32], [3.85, 8.1, 15.32], [6.64, 15.5, 15.32], [1.06, 8.81, 15.32], [2.79, 12.86, 15.32], [4.91, 11.45, 15.32], [0.0, 8.1, 16.68], [3.85, 12.15, 16.68], [0.97, 14.53, 16.74], [6.72, 9.77, 16.74], [2.87, 10.48, 16.74], [4.82, 13.82, 16.74], [6.41, 13.49, 18.16], [1.28, 10.82, 18.16], [2.56, 14.87, 18.16], [5.13, 9.44, 18.16], [6.59, 15.65, 18.16], [1.1, 8.66, 18.16], [2.75, 12.71, 18.16], [4.95, 11.6, 18.16], [6.72, 9.77, 19.58], [0.97, 14.53, 19.58], [4.82, 13.82, 19.58], [2.87, 10.48, 19.58], [0.0, 8.1, 19.64], [3.85, 12.15, 19.64], [6.55, 10.84, 21.0], [1.14, 13.47, 21.0], [2.7, 9.41, 21.0], [4.99, 14.89, 21.0], [0.0, 12.15, 21.0], [3.85, 8.1, 21.0], [6.64, 15.5, 21.0], [1.06, 8.81, 21.0], [2.79, 12.86, 21.0], [4.91, 11.45, 21.0], [0.0, 8.1, 22.36], [3.85, 12.15, 22.36], [0.97, 14.53, 22.42], [6.72, 9.77, 22.42], [2.87, 10.48, 22.42], [4.82, 13.82, 22.42], [6.43, 13.46, 23.78], [1.29, 10.83, 23.8], [2.56, 14.86, 23.81], [5.12, 9.41, 23.82], [6.58, 15.64, 23.86], [1.08, 8.68, 23.83], [2.76, 12.71, 23.83], [4.96, 11.58, 23.88], [6.69, 9.76, 25.32], [0.95, 14.52, 25.24], [4.9, 13.75, 25.29], [2.87, 10.53, 25.28], [7.69, 8.09, 25.28], [3.85, 12.14, 25.3], [6.55, 10.85, 26.72], [1.11, 13.49, 26.66], [2.78, 9.37, 26.6], [5.06, 14.94, 26.6], [7.64, 12.21, 26.66], [4.04, 8.21, 26.35], [6.7, 15.55, 26.76], [1.18, 8.68, 26.56], [2.74, 12.86, 26.62], [4.89, 11.51, 26.91], [0.24, 8.06, 27.94], [3.86, 12.62, 27.95], [0.98, 14.47, 28.18], [7.06, 9.88, 28.15], [2.82, 10.04, 28.24], [4.75, 14.13, 28.11], [1.16, 10.52, 29.36], [2.14, 14.41, 30.14], [0.7, 8.41, 29.68], [3.12, 12.44, 29.54], [5.67, 13.58, 41.19], [5.67, 10.88, 37.5], [0.08, 12.33, 33.77], [3.8, 11.51, 31.83], [1.82, 0.07, 41.19], [1.82, 13.58, 37.5], [3.68, 15.54, 33.77], [6.7, 13.1, 29.22], [5.67, 2.77, 41.19], [5.67, 0.07, 37.5], [7.68, 4.49, 33.96], [7.62, 0.29, 32.12], [1.82, 5.47, 41.19], [1.82, 2.77, 37.5], [3.77, 3.46, 31.85], [4.71, 0.53, 29.05], [5.67, 8.17, 41.19], [5.67, 5.48, 37.5], [0.11, 8.33, 32.15], [6.7, 5.05, 29.26], [1.82, 10.88, 41.19], [1.82, 8.18, 37.5], [3.92, 7.47, 33.75], [4.8, 8.62, 29.05]], "relaxed_positions_A": [[6.68, 5.65, 6.93], [4.87, 1.59, 6.93], [6.65, 7.71, 6.81], [4.89, 3.66, 6.81], [6.57, 1.71, 8.23], [0.59, 6.31, 8.2], [4.98, 5.76, 8.23], [3.26, 2.25, 8.2], [7.45, 0.03, 8.37], [4.09, 4.07, 8.37], [6.63, 2.75, 9.7], [1.17, 5.35, 9.59], [2.68, 1.3, 9.59], [4.91, 6.8, 9.7], [0.11, 4.0, 9.84], [3.73, 16.15, 9.84], [6.52, 7.49, 9.77], [1.0, 0.72, 9.5], [2.84, 4.77, 9.5], [5.02, 3.43, 9.77], [0.0, 0.01, 11.03], [3.84, 4.06, 11.03], [1.03, 6.47, 11.0], [6.77, 1.68, 11.11], [2.82, 2.42, 11.0], [4.78, 5.73, 11.11], [6.41, 5.39, 12.48], [1.28, 2.71, 12.48], [2.56, 6.76, 12.48], [5.13, 1.34, 12.48], [6.59, 7.55, 12.48], [1.1, 0.55, 12.48], [2.75, 4.61, 12.48], [4.95, 3.5, 12.48], [6.72, 1.67, 13.9], [0.97, 6.43, 13.9], [4.82, 5.72, 13.9], [2.87, 2.38, 13.9], [0.0, 0.0, 13.96], [3.85, 4.05, 13.96], [6.55, 2.74, 15.32], [1.14, 5.36, 15.32], [2.7, 1.31, 15.32], [4.99, 6.79, 15.32], [0.0, 4.05, 15.32], [3.85, 0.0, 15.32], [6.64, 7.4, 15.32], [1.06, 0.71, 15.32], [2.79, 4.76, 15.32], [4.91, 3.34, 15.32], [0.0, 0.0, 16.68], [3.85, 4.05, 16.68], [0.97, 6.43, 16.74], [6.72, 1.67, 16.74], [2.87, 2.38, 16.74], [4.82, 5.72, 16.74], [6.41, 5.39, 18.16], [1.28, 2.71, 18.16], [2.56, 6.76, 18.16], [5.13, 1.34, 18.16], [6.59, 7.55, 18.16], [1.1, 0.55, 18.16], [2.75, 4.61, 18.16], [4.95, 3.5, 18.16], [6.72, 1.67, 19.58], [0.97, 6.43, 19.58], [4.82, 5.72, 19.58], [2.87, 2.38, 19.58], [0.0, 0.0, 19.64], [3.85, 4.05, 19.64], [6.55, 2.74, 21.0], [1.14, 5.36, 21.0], [2.7, 1.31, 21.0], [4.99, 6.79, 21.0], [0.0, 4.05, 21.0], [3.85, 0.0, 21.0], [6.64, 7.4, 21.0], [1.06, 0.71, 21.0], [2.79, 4.76, 21.0], [4.91, 3.34, 21.0], [0.0, 0.0, 22.36], [3.85, 4.05, 22.36], [0.97, 6.43, 22.42], [6.72, 1.67, 22.42], [2.87, 2.38, 22.42], [4.82, 5.72, 22.42], [6.43, 5.36, 23.81], [1.29, 2.72, 23.84], [2.56, 6.77, 23.84], [5.12, 1.31, 23.82], [6.59, 7.53, 23.85], [1.1, 0.57, 23.82], [2.75, 4.61, 23.83], [4.96, 3.48, 23.85], [6.67, 1.65, 25.27], [0.95, 6.45, 25.24], [4.88, 5.68, 25.26], [2.89, 2.42, 25.28], [-0.0, 0.0, 25.28], [3.86, 4.05, 25.3], [6.52, 2.72, 26.69], [1.08, 5.37, 26.64], [2.77, 1.28, 26.63], [5.05, 6.81, 26.62], [7.61, 4.08, 26.48], [3.96, 0.04, 26.34], [6.68, 7.47, 26.75], [1.13, 0.67, 26.59], [2.72, 4.76, 26.61], [4.88, 3.44, 26.82], [0.07, 16.45, 27.95], [3.85, 4.46, 27.94], [0.89, 6.3, 28.15], [6.81, 1.77, 28.14], [2.95, 1.99, 28.22], [4.78, 5.95, 28.13], [1.84, 2.5, 29.9], [1.98, 6.56, 29.96], [0.68, 0.28, 29.66], [3.17, 4.32, 29.58], [6.68, 13.75, 6.93], [4.87, 9.7, 6.93], [6.65, 15.81, 6.81], [4.89, 11.76, 6.81], [6.57, 9.82, 8.23], [0.59, 14.41, 8.2], [4.98, 13.86, 8.23], [3.26, 10.35, 8.2], [7.45, 8.13, 8.37], [4.09, 12.18, 8.37], [6.63, 10.85, 9.7], [1.17, 13.45, 9.59], [2.68, 9.4, 9.59], [4.91, 14.9, 9.7], [0.11, 12.1, 9.84], [3.73, 8.05, 9.84], [6.52, 15.59, 9.77], [1.0, 8.82, 9.5], [2.84, 12.87, 9.5], [5.02, 11.53, 9.77], [0.0, 8.11, 11.03], [3.84, 12.16, 11.03], [1.03, 14.57, 11.0], [6.77, 9.78, 11.11], [2.82, 10.52, 11.0], [4.78, 13.83, 11.11], [6.41, 13.49, 12.48], [1.28, 10.82, 12.48], [2.56, 14.87, 12.48], [5.13, 9.44, 12.48], [6.59, 15.65, 12.48], [1.1, 8.66, 12.48], [2.75, 12.71, 12.48], [4.95, 11.6, 12.48], [6.72, 9.77, 13.9], [0.97, 14.53, 13.9], [4.82, 13.82, 13.9], [2.87, 10.48, 13.9], [0.0, 8.1, 13.96], [3.85, 12.15, 13.96], [6.55, 10.84, 15.32], [1.14, 13.47, 15.32], [2.7, 9.41, 15.32], [4.99, 14.89, 15.32], [0.0, 12.15, 15.32], [3.85, 8.1, 15.32], [6.64, 15.5, 15.32], [1.06, 8.81, 15.32], [2.79, 12.86, 15.32], [4.91, 11.45, 15.32], [0.0, 8.1, 16.68], [3.85, 12.15, 16.68], [0.97, 14.53, 16.74], [6.72, 9.77, 16.74], [2.87, 10.48, 16.74], [4.82, 13.82, 16.74], [6.41, 13.49, 18.16], [1.28, 10.82, 18.16], [2.56, 14.87, 18.16], [5.13, 9.44, 18.16], [6.59, 15.65, 18.16], [1.1, 8.66, 18.16], [2.75, 12.71, 18.16], [4.95, 11.6, 18.16], [6.72, 9.77, 19.58], [0.97, 14.53, 19.58], [4.82, 13.82, 19.58], [2.87, 10.48, 19.58], [0.0, 8.1, 19.64], [3.85, 12.15, 19.64], [6.55, 10.84, 21.0], [1.14, 13.47, 21.0], [2.7, 9.41, 21.0], [4.99, 14.89, 21.0], [0.0, 12.15, 21.0], [3.85, 8.1, 21.0], [6.64, 15.5, 21.0], [1.06, 8.81, 21.0], [2.79, 12.86, 21.0], [4.91, 11.45, 21.0], [0.0, 8.1, 22.36], [3.85, 12.15, 22.36], [0.97, 14.53, 22.42], [6.72, 9.77, 22.42], [2.87, 10.48, 22.42], [4.82, 13.82, 22.42], [6.43, 13.46, 23.81], [1.29, 10.82, 23.85], [2.56, 14.87, 23.84], [5.11, 9.41, 23.83], [6.58, 15.64, 23.84], [1.1, 8.67, 23.82], [2.75, 12.72, 23.83], [4.96, 11.59, 23.86], [6.68, 9.75, 25.26], [0.95, 14.55, 25.24], [4.88, 13.78, 25.26], [2.89, 10.52, 25.28], [7.69, 8.1, 25.28], [3.85, 12.15, 25.3], [6.52, 10.83, 26.68], [1.08, 13.47, 26.64], [2.78, 9.38, 26.63], [5.05, 14.91, 26.62], [7.61, 12.19, 26.46], [3.97, 8.15, 26.32], [6.68, 15.57, 26.75], [1.14, 8.77, 26.58], [2.72, 12.87, 26.62], [4.88, 11.55, 26.82], [0.08, 8.35, 27.95], [3.85, 12.56, 27.95], [0.87, 14.4, 28.16], [6.82, 9.88, 28.12], [2.96, 10.08, 28.23], [4.79, 14.05, 28.13], [1.85, 10.58, 29.9], [1.95, 14.66, 29.98], [0.69, 8.38, 29.65], [3.17, 12.42, 29.58], [5.68, 13.63, 40.41], [5.68, 10.93, 36.71], [0.53, 12.5, 33.08], [4.29, 12.6, 31.81], [1.84, 0.13, 40.41], [1.84, 13.63, 36.71], [3.02, 16.61, 33.2], [6.8, 12.68, 29.02], [5.68, 2.83, 40.41], [5.68, 0.13, 36.71], [8.28, 4.68, 33.2], [7.09, 0.47, 31.8], [1.84, 5.53, 40.41], [1.84, 2.83, 36.71], [4.3, 4.37, 31.83], [4.77, 0.47, 29.04], [5.68, 8.23, 40.41], [5.68, 5.53, 36.71], [-0.35, 8.56, 31.93], [6.8, 4.61, 29.03], [1.84, 10.93, 40.41], [1.84, 8.23, 36.71], [3.5, 8.58, 33.09], [4.81, 8.58, 29.05]], "largest_force_eV_per_A": 0.077}, "notes_on_the_results": {"warnings": ["Bi₂Al₄O₉'s bare levels, and so the dipole, are those of its partly filled plane, and may be far from a real surface's. So may the line-up, where the crystals hardly bond.", "The joined cell has rearranged, moving an atom of K in K by 7.0 Å, and another search could end elsewhere.", "The crystals have begun to react or mix, and the values include that. These atoms have lost at least half of their shortest bonds to their own crystal, and are bonded to the other: 2 O of Bi₂Al₄O₉ (from Al to K).", "In the joined cell, through much of the slab of K, some distances between neighbours have changed by about 0.6 Å beyond any strain, so it may no longer have the structure that is named."]}, "run_times": ["structure search with the learned potential PET-MAD and D3 (264 atoms): 935 s on 16 vCPUs (Intel Xeon).", "r²SCAN+rVV10 potentials and edges of a bulk crystal in our DFT code (30 atoms): 7 s on 16 vCPUs (AMD EPYC).", "HSE06 band edges of a bulk crystal in our DFT code (30 atoms): 16 s on 60 vCPUs (AMD EPYC).", "r²SCAN+rVV10 relaxation of a slab in our DFT code, 2 runs (264 atoms): 2,096 to 3,753 s each on 16 vCPUs (AMD EPYC).", "r²SCAN+rVV10 single point of a slab in our DFT code, 2 runs (240 to 264 atoms): 192 to 438 s each on 16 vCPUs (AMD EPYC).", "r²SCAN+rVV10 relaxation of a slab in our DFT code (240 atoms): 230 s on 16 vCPUs (AMD EPYC).", "r²SCAN+rVV10 relaxation of a slab in our DFT code (24 atoms): 34 s on 16 vCPUs (AMD EPYC).", "r²SCAN+rVV10 single point of a slab in our DFT code (24 atoms): 39 s on 16 vCPUs (AMD EPYC)."]}